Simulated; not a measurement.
{"property": "cleavage", "host": "MoSe2", "host_structure": "2H", "plane": "(0 0 0 1)", "series": ["The cleavage of 2H-MoSe2", "The cleavage of 2H crystals on (0 0 0 1)"], "definition": "The work of separation is the energy to part the crystal at a cut, per unit area, and so is the sum of the two new faces' energies. The rigid one moves the two sides apart with no atom relaxed, and the traction is its slope with the opening. The cut is the one with the lowest relaxed work that was found in the plane's own cell, and the lowest work also counts any wider cell that was searched. Griffith's toughness is the stress intensity at which a sharp mode-I crack on this plane releases the lowest work, by anisotropic elasticity in plane strain. It is given as a range over the directions of the crack's front. It leaves out lattice trapping and plastic flow, so a ductile metal's real toughness is far higher. The z axis is the plane's normal, so a slab's upper face is (0 0 0 1).", "method": "r²SCAN+rVV10 in VASP 6.6.1 (a patched build), on 12 atoms that are 26.2 Å thick, in a cell of 3.31 × 3.31 Å at 60°, with about 12.5 Å of vacuum once they're apart. The learned potential PET-MAD ranked 2 cuts of the plane's own cell, and searched the lowest for other forms, in 34 relaxations from shakes and bursts of heat. It searched 1 doubled cell and the 2×2 one likewise, for reconstructions and stepped cuts, in 2296 more. r²SCAN+rVV10 then relaxed the starts that are listed, and every value and structure here is DFT's. No atom was added or removed, and a reconstruction of a longer period would be missed. Proposed forms in which a layer peels off were left out, since in a metastable crystal they begin another phase. So were clean faces on which the search's heat or hard shakes had put an atom on another element's site, or sunk one metal below another, which takes diffusion. The slab's middle, with 4 of its atoms, was held as in the crystal. The rest was relaxed on 48 k-points, and the energy is on 121 k-points, with Gaussian smearing of 0.1 eV and, where its faces differ, a dipole correction. A relaxation had that only if the slab has a gap and its two vacuum levels differ by over 1 eV. The closed cell has the same points in the plane, and its cut was opened by lengthening its third vector, with fewer points along that as it opens. All values are from plane waves to 600 eV and the PAW datasets Mo_sv_GW and Se_GW (but Se_sv_GW in rev-vdW-DF2 and Se_sv_GW in optB88-vdW). Stresses were corrected for the basis's Pulay stress. The clean cells were run without spin. rev-vdW-DF2 and optB88-vdW repeated the key energies, and the traction at r²SCAN+rVV10's peak, as single points on its structures, strained to their own lattices. The other functionals had the starting moments of r²SCAN+rVV10's magnetic states, and tried no others. Bader's charges are from critic2. Neighbours are listed out to 3.09 Å, or to 1.22 times the nearest one's distance if that is more, and gaps are those on the k-mesh. There is no spin–orbit coupling, zero-point motion or temperature.", "known_errors": "On the cases calculated so far, the main method missed its check against published measurements, most of them taken from abstracts or at second hand: Griffith's toughness was off by 31% (0.18 MPa√m) at the median of 37 measured planes of brittle crystals, and too low in 25, and the order was right in 92% of the pairs whose measurements differ by over 30%. The plane of lowest toughness was one that is seen to cleave most readily in 36 of 47 crystals. In a sample of planes, a finer k-mesh or a thicker slab moved the work by under 1%, but by 3% where a face reconstructs deeply. Single points in a second code, our DFT code, on the same structures gave most works within 2%, and all within about 4%. With dispersion a slab still attracts its images: twice the vacuum raised such functionals' works by up to 0.013 J/m², which is 3% of a layered crystal's. A harder search of the wider cells was then added wherever a wider form competes, except in metallic elements, but such a plane may have a still lower one. The traction is that of the cut of the lowest rigid work, and on the learned potential another cut's peak is over 10% lower in 4% of planes. ", "rigid_work_of_separation_J_per_m2": {"r2SCAN+rVV10": 0.373, "rev-vdW-DF2": 0.319, "optB88-vdW": 0.367}, "relaxed_work_of_separation_J_per_m2": {"r2SCAN+rVV10": 0.373, "rev-vdW-DF2": 0.319, "optB88-vdW": 0.367}, "agreement_on_the_lowest_work": "The methods span 0.054 J/m², or 15% of their mean size.", "peak_traction_GPa": {"r2SCAN+rVV10": 1.7, "rev-vdW-DF2": 1.48, "optB88-vdW": 1.56}, "agreement_on_the_traction": "The methods span 0.22 GPa, or 14% of their mean size.", "opening_at_the_peak_r2SCAN+rVV10_ang": 0.67, "Griffith_toughness_r2SCAN+rVV10_MPa_sqrt_m": [0.132, 0.132], "stiffness_along_the_normal_r2SCAN+rVV10_GPa": 47, "cut": {"bonds_broken_in_the_cell": "none", "outermost_atoms": "1 Se on both faces", "gap_between_its_atomic_planes_ang": 3.24}, "perfect_crystal_r2SCAN+rVV10": {"space_group": "P6_3/mmc (194)", "conventional_cell_to_which_the_indices_refer": {"a_ang": 3.308, "c_ang": 13.116, "gamma": 120.0}, "gap_eV": 0.99, "atoms": [{"element": "Se", "neighbours_ang": "3 Mo at 2.529", "bader_charge_e": -0.52}, {"element": "Mo", "neighbours_ang": "6 Se at 2.529", "bader_charge_e": 1.04}]}, "rigid_opening_r2SCAN+rVV10": {"columns": ["opening_ang", "energy_J_per_m2", "traction_GPa", "gap_eV"], "rows": ["0 | 0.0 | -0.01 | 0.99", "0.15 | 0.007 | 0.84 | 1.01", "0.3 | 0.024 | 1.33 | 1.02", "0.45 | 0.047 | 1.59 | 1.04", "0.6 | 0.071 | 1.68 | 1.05", "0.67 | 0.083 | 1.7 | 1.05", "0.8 | 0.105 | 1.66 | 1.06", "1.05 | 0.146 | 1.52 | 1.07", "1.4 | 0.194 | 1.24 | 1.08", "1.9 | 0.245 | 0.87 | 1.08", "2.6 | 0.291 | 0.51 | 1.09", "3.6 | 0.326 | 0.26 | 1.1", "apart | 0.373 | – | 1.1"]}, "starts_on_the_coarser_mesh_r2SCAN+rVV10": [{"start": "the rigid cut", "work_J_per_m2": 0.37, "ended": "as the one given"}, {"start": "a shake of the best", "work_J_per_m2": 0.37}, {"start": "the potential's lowest", "cells": 2, "work_J_per_m2": 0.44}], "relaxed_slab_r2SCAN+rVV10": {"slab_gap_eV": 1.1, "ionisation_energy_of_the_highest_filled_level_which_may_be_a_surface_state_eV": 5.24, "outermost_atoms_of_either_face": [{"element": "Se", "depth_ang": 0.0, "moved_outwards_ang": 0.0, "moved_sideways_ang": 0.0, "neighbours_ang": "3 Mo at 2.528", "bader_charge_e": -0.52}, {"element": "Mo", "depth_ang": 1.66, "moved_outwards_ang": 0.0, "moved_sideways_ang": 0.0, "neighbours_ang": "6 Se at 2.529", "bader_charge_e": 1.04}], "structure": {"cell_ang": [[3.308, 0.0, 0.0], [1.654, 2.865, 0.0], [0.0, 0.0, 35.5]], "atoms_ang": ["Se -1.654 0.955 6.247", "Mo -1.654 -0.955 7.904", "Se -1.654 0.955 9.563", "Se -1.654 -0.955 12.808", "Mo -1.654 0.955 14.466", "Se -1.654 -0.955 16.124", "Se -1.654 0.955 19.366", "Mo -1.654 -0.955 21.024", "Se -1.654 0.955 22.683", "Se -1.654 -0.955 25.927", "Mo -1.654 0.955 27.587", "Se -1.654 -0.955 29.243"]}}, "run_times": ["r²SCAN+rVV10 relaxation of the crystal, in VASP (6 atoms): 613 s on 16 vCPUs (AMD EPYC).", "a search of cuts and their faces on the learned potential PET-MAD (12 atoms): 86 s on 16 vCPUs (AMD EPYC).", "r²SCAN+rVV10 relaxation of a slab, in VASP, 3 runs (12 to 24 atoms): 101 to 2,316 s each on 16 vCPUs (AMD EPYC, Intel Xeon).", "r²SCAN+rVV10 relaxation of a slab, from a shake, in VASP (12 atoms): 779 s on 16 vCPUs (Intel Xeon).", "r²SCAN+rVV10 single point of the closed cell, in VASP (12 atoms): 187 s on 16 vCPUs (AMD EPYC).", "r²SCAN+rVV10 single point of a slab, in VASP, 2 runs (12 atoms): 94 to 164 s each on 16 vCPUs (AMD EPYC).", "r²SCAN+rVV10 single point of a partly opened cut, in VASP, 11 runs (12 atoms): 83 to 194 s each on 16 vCPUs (AMD EPYC, Intel Xeon).", "rev-vdW-DF2 relaxation of the crystal, in VASP (6 atoms): 473 s on 16 vCPUs (AMD EPYC).", "rev-vdW-DF2 single point of the closed cell, in VASP (12 atoms): 481 s on 16 vCPUs (AMD EPYC).", "rev-vdW-DF2 single point of a slab, in VASP, 2 runs (12 atoms): 289 to 422 s each on 16 vCPUs (AMD EPYC, Intel Xeon).", "rev-vdW-DF2 single point of a partly opened cut, in VASP (12 atoms): 431 s on 16 vCPUs (Intel Xeon).", "optB88-vdW relaxation of the crystal, in VASP (6 atoms): 852 s on 16 vCPUs (AMD EPYC).", "optB88-vdW single point of the closed cell, in VASP (12 atoms): 435 s on 16 vCPUs (AMD EPYC).", "optB88-vdW single point of a slab, in VASP, 2 runs (12 atoms): 354 to 368 s each on 16 vCPUs (AMD EPYC, Intel Xeon).", "optB88-vdW single point of a partly opened cut, in VASP (12 atoms): 255 s on 16 vCPUs (AMD EPYC).", "a search of faces in a wider cell on the learned potential PET-MAD, 4 runs (24 to 48 atoms): 475 to 3,226 s each on 16 vCPUs (AMD EPYC, Intel Xeon).", "r²SCAN+rVV10 phonons and stiffness of the unstrained crystal, in VASP (24 atoms): 2,781 s on 32 vCPUs (AMD EPYC)."]}